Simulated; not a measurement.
{"formula": "Mg4Pt7Si6", "space_group": "Im-3m", "property": "orbital make-up of the electronic states", "method": {"name": "r²SCAN, with Löwdin's projections of the states", "program": "our DFT code", "known_error": "In our tests on 61 crystals, our DFT code and VASP agreed within 0.05 eV on a centre and 1 point on a share nine times in ten, but another choice of orbitals often changes a share by 10 to 60% of itself, and typically moves a centre by 0.1 eV, or by 0.3 for an early metal's d and 0.7 for a metal's p."}, "notes": ["Our DFT code projects the states on free atoms' orbitals, made orthogonal by Löwdin's method, and our own script averages over energy, so counts and shares are approximate.", "A shell's centre is the mean energy of the middle 80% of its filled states, over all its element's atoms, and its marks are the means around their 10% and 90% points. Its count includes its share of the bonds, so a formally empty shell has one too.", "Energies are from the Fermi level, and states are counted down to −12 eV, or −17 for Si 3p. A shell may have gaps between its marks, so its centre is a mean and needn't be a level. Weight in a distant band can pull a mark far out, and the centre too.", "Densities of states are of both spins, and are converged to about 5%, except beside narrow peaks and in dips. Those at the Fermi level are averaged over about 0.1 eV, so beside a steep edge they take in its tail.", "The rest of the states lies in shells that aren't named, such as most elements' outer s, or in no orbital, as between the atoms. Most metals' empty p shells aren't projected on, so their neighbours' counts and shares take in part of that weight.", "These states are calculated without spin–orbit coupling, which would split Pt 5d."], "structure": {"cell": {"a": 8.046}, "sites": [["Mg", "8c", 0.25, 0.25, 0.25], ["Pt", "2a", 0, 0, 0], ["Pt", "12d", 0.25, 0, 0.5], ["Si", "12e", 0.3192, 0, 0]], "relaxed_in": "r²SCAN", "starting_structure": "a guess, made by putting other elements into another crystal's structure, and relaxing or resizing it with learned potentials"}, "values": {"filled_shells": {"Pt 5d": {"electrons_per_atom": 9.0, "centre_eV": -4.96, "lower_mark_eV": -7.3, "upper_mark_eV": -2.8}, "Si 3p": {"electrons_per_atom": 3.1, "centre_eV": -4.86, "lower_mark_eV": -8.4, "upper_mark_eV": -1.5}}, "states_at_the_fermi_level_per_eV_per_atom": 0.13, "mean_states_per_eV_per_atom_in_ranges_from_the_fermi_level": {"−1.5 to 0 eV": 0.17, "−0.3 to 0 eV": 0.073, "0 to 0.3 eV": 0.2, "0 to 1.5 eV": 0.34}, "shares_at_the_fermi_level_percent": {"Pt 5d": 39, "Si 3p": 28, "the rest": 33}, "states_at_the_fermi_level_per_eV_per_atom_of_its_element": {"Pt 5d": 0.12, "Si 3p": 0.1}}, "ground_state": {"method": "r²SCAN", "program": "our DFT code", "energy_above_hull_meV_per_atom": 0, "magnetic_order": "none"}, "notes_on_the_results": {"notes": ["Within 1.5 eV of the Fermi level the density of states, per eV and atom and averaged over about 0.1 eV, is highest (0.55) at +1.25 eV. Within 1.5 eV of the Fermi level it is lowest (0.068) at −0.15 eV.", "The remaining notes are on the crystal's structure and ground state.", "Spin–orbit coupling takes the ground state's density of states at the Fermi level from 0.13 to 0.18 per eV per atom."]}, "run_times": {"this_property": ["Our DFT code, r²SCAN single point with density of states (17 atoms, 6×6×6 k-mesh, 12×12×12 k-mesh for the density of states): 17 s on 16 vCPUs (AMD EPYC)."]}}